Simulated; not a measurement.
{"formula": "NaLiGd2F8", "space_group": "Cmcm", "property": "magnetic ordering temperature, exchange couplings and magnons", "method": {"name": "r²SCAN fit to collinear orders' energies, with a classical Monte Carlo", "program": "The DFT code and UppASD 6.0.2", "known_error": "Our tests had too few crystals with such spins to give its error."}, "notes": ["These values belong to the calculated collinear order, which may well not be the real one, and another order would have others.", "The couplings are from the energies of collinear orders, with the relaxed crystal held. 13 runs were made, in cells of up to 48 atoms. The k-meshes have 24 to 36 points.", "The model leaves out anisotropy, which can hold a collinear order against a small gain.", "The Curie–Weiss temperature is much rougher than an ordering temperature, and can have the wrong sign where couplings compete.", "A coupling's neighbours are the number of such pairs that an atom of its first site has, on average.", "With the same couplings, quantum spins S would have mean-field and Curie–Weiss temperatures (S + 1)/S times as large as these classical ones.", "The model leaves out the spins' dipolar energy, which matters where they order at a few kelvin.", "The remaining notes are on the crystal's structure and ground state.", "The gap of a halide in r²SCAN is typically 25 to 35% too narrow, by our tests.", "r²SCAN can choose the wrong magnetic order, or give one to a crystal that really has none."], "caution": "Some of these results are doubtful; see the notes after them.", "structure": {"cell": {"a": 10.607, "b": 8.391, "c": 7.109}, "sites": [["Na", "4c", 0, 0.3355, 0.25], ["Li", "4a", 0, 0, 0], ["Gd", "8g", 0.1858, 0.7341, 0.25], ["F", "4c", 0, 0.6024, 0.25], ["F", "4c", 0, 0.912, 0.25], ["F", "8g", 0.2155, 0.4687, 0.25], ["F", "16h", 0.1363, 0.1973, 0.0522]], "relaxed_in": "r²SCAN", "starting_structure": "a guess, made by putting other elements into another crystal's structure, and relaxing or resizing it with learned potentials"}, "values": {"neel_temperature_K": null, "mean_field_temperature_K": null, "curie_weiss_temperature_K": -0.74, "model_keeps_the_order": false, "magnon_bandwidth_meV": null, "mean_spins_with_what_they_induce_μB": {"Gd": 7.0}, "chief_couplings": [{"pair": "Gd–Gd", "distance_Å": 3.82, "neighbours": 2, "spins": "opposed", "J_meV": -0.06}, {"pair": "Gd–Gd", "distance_Å": 3.94, "neighbours": 1, "spins": "opposed", "J_meV": 0.1}, {"pair": "Gd–Gd", "distance_Å": 4.41, "neighbours": 2, "spins": "opposed", "J_meV": -0.08}, {"pair": "Gd–Gd", "distance_Å": 5.3, "neighbours": 2, "spins": "parallel", "J_meV": 0.0}, {"pair": "Gd–Gd", "distance_Å": 5.7, "neighbours": 2, "spins": "parallel", "J_meV": 0.0}]}, "ground_state": {"method": "r²SCAN", "program": "dft", "energy_above_hull_meV_per_atom": 24, "magnetic_order": "antiferromagnetic", "kind_of_order_is_decided_in_this_method": false}, "notes_on_the_results": {"notes": ["They are fitted to E = −Σ J e·e over pairs of unit vectors, so a positive J favours parallel spins. There are 7 couplings, out to 6.6 Å, which take in those of longer bonds. Of the couplings, 2 are too small to tell from none, and taken as none. The fit misses the energies by 0.00 meV per spin, where those energies span 0.39 meV per spin. One of the orders lies 0.10 meV per spin below the calculated order.", "All of one atom's couplings add up to: Gd +0.19 meV. In such a sum each counts as positive where it favours this order. In the model, parallel spins lie 0.19 meV per spin above this order, with the structure held.", "Cooled in UppASD, the model ends in another collinear order, 0.10 meV per spin below this order. That gain is 51.0% of the cooled state's energy. In that state the Gd–Gd pairs at 3.94 Å that are opposed in this order have a mean cosine of +1.00.", "In a classical Monte Carlo (UppASD) the cooled state orders at 1.0 K, against 1.5 K in mean field. Since that state isn't the collinear order that was calculated, neither of its temperatures is given as a value.", "The remaining notes are on the crystal's structure and ground state.", "The magnetic order is undecided, since the lowest states are too close to rank with confidence.", "The gap depends on the order: in r²SCAN and on the same k-points, another state, with a net moment of 7.0 μB per formula unit, has a gap that is 0.10 eV narrower."]}, "run_times": {"this_property": ["r²SCAN single point, 3 runs (24 atoms, 36 k-points, spin-polarised): 37 to 55 s each on 4 vCPUs (Intel Xeon), summing to 2.5 min.", "r²SCAN single point, 10 runs (spin-polarised): from 12 s (24 atoms, 36 k-points) to 31 s (48 atoms, 24 k-points) on 16 vCPUs (Intel Xeon), summing to 3.7 min.", "UppASD, classical Heisenberg Monte Carlo temperature scan with the model's ground state (4 spins and 18 couplings per cell, supercells of some thousands of spins): 22 s on 16 vCPUs (AMD EPYC).", "Together these used 75 vCPU-minutes."]}}